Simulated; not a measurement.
{"material": "amorphous Si₇₂Ta₂₈ oxynitride with 8% N", "family": "silicate, aluminate and oxynitride glasses", "design": {"Al": 0, "Mg": 0, "Sr": 0, "La": 0, "Y": 0, "Sc": 0, "Ta": 28, "Ti": 0, "nitrogen": 8}, "nominal_atomic_percent": {"Si": 23.55, "Ta": 9.16, "O": 61.91, "N": 5.38}, "method": "One small cell of this glass, which a learned potential quenched from the melt. r²SCAN in the DFT code relaxed the atoms without spin, in a cell whose volume the potential had set, and HSE06 was run on the result. A gap lies between a cell's highest filled and lowest empty levels at Γ, so tail and defect states count. The formation energy is from the elements' crystals and O₂ and N₂ molecules, with no correction. The quench is many orders of magnitude faster than any real melt's, and the glass has no hydrogen or pores, so a deposited film may be denser or lighter. This composition may crystallise, unmix or lose nitrogen when it is really melted.", "check_against_measurements": "None of these values has been checked against measurements.", "atoms_in_the_cell": {"N": 5, "O": 50, "Si": 20, "Ta": 7}, "shows_crystalline_order": false, "formation_energy_ev_per_atom": -2.723, "r2scan_gap_ev": 3.847, "hse06_gap_ev": 4.771, "relaxation": {"converged": true, "steps": 9, "energy_change_ev": -0.189, "largest_force_left_ev_per_angstrom": 0.028}, "structure_from_the_learned_potential": {"cubic_cell_side_angstrom": 10.826, "positions_angstrom": {"N": [[8.217, 10.402, 5.127], [2.024, 1.791, 7.87], [5.21, 9.906, 9.34], [6.861, 7.456, 8.313], [0.616, 3.709, 4.401]], "O": [[3.574, 3.854, 8.709], [2.106, 5.54, 6.169], [1.62, 8.096, 6.687], [5.533, 5.987, 3.93], [7.595, 3.251, 3.684], [7.496, 0.798, 2.717], [5.466, 4.002, 2.199], [10.623, 4.066, 8.552], [1.553, 8.696, 4.118], [9.63, 10.579, 7.817], [6.365, 1.598, 9.379], [1.139, 6.299, 8.539], [9.209, 3.66, 6.234], [10.059, 7.772, 1.489], [1.714, 3.219, 10.283], [5.603, 4.678, 6.812], [2.514, 10.402, 5.859], [3.234, 4.9, 3.332], [0.999, 9.758, 1.659], [9.45, 10.06, 2.556], [10.77, 9.9, 5.665], [8.936, 8.291, 6.766], [7.558, 6.414, 5.618], [3.247, 2.625, 5.263], [8.102, 3.448, 8.755], [9.708, 1.563, 3.942], [8.838, 5.774, 7.758], [2.385, 7.614, 2.079], [7.816, 6.753, 2.885], [4.738, 0.981, 7.465], [3.68, 8.279, 10.809], [8.919, 1.234, 9.898], [4.496, 6.272, 1.483], [9.946, 9.82, 10.611], [3.643, 6.763, 7.827], [5.811, 5.479, 9.749], [7.451, 2.824, 0.565], [2.358, 5.911, 10.816], [9.536, 4.778, 2.864], [3.29, 10.159, 2.843], [8.061, 6.192, 0.008], [6.439, 8.365, 4.448], [10.479, 5.249, 0.381], [3.796, 1.473, 9.894], [5.466, 10.603, 4.279], [6.276, 9.635, 6.787], [5.378, 9.875, 1.429], [6.257, 7.953, 10.817], [5.004, 1.443, 2.372], [7.742, 9.762, 9.189]], "Si": [[8.022, 6.972, 7.077], [2.715, 2.515, 9.214], [2.08, 6.705, 7.316], [6.479, 9.184, 8.35], [4.707, 5.299, 2.735], [2.086, 9.088, 2.656], [8.759, 0.277, 3.6], [1.4, 9.251, 5.603], [5.023, 0.773, 9.075], [6.873, 6.845, 4.207], [5.1, 9.074, 0.035], [3.188, 6.981, 0.842], [4.823, 10.698, 2.747], [9.2, 4.188, 7.791], [6.832, 6.749, 9.931], [6.582, 9.793, 5.173], [9.337, 9.826, 6.373], [10.276, 9.389, 1.334], [9.122, 10.542, 9.382], [7.721, 2.319, 9.848]], "Ta": [[6.637, 2.497, 2.27], [2.296, 4.225, 4.817], [4.733, 5.237, 8.213], [9.137, 6.143, 1.596], [9.523, 3.431, 4.342], [3.116, 1.22, 6.537], [0.902, 4.927, 9.916]]}}, "structure_relaxed_by_dft": {"cubic_cell_side_angstrom": 10.826, "positions_angstrom": {"N": [[8.203, 10.393, 5.131], [1.998, 1.697, 7.926], [5.246, 9.899, 9.358], [6.841, 7.433, 8.325], [0.636, 3.65, 4.32]], "O": [[3.533, 3.79, 8.677], [2.014, 5.542, 6.126], [1.581, 8.09, 6.681], [5.527, 5.949, 3.967], [7.671, 3.317, 3.567], [7.489, 0.837, 2.759], [5.48, 4.019, 2.165], [10.585, 4.056, 8.609], [1.569, 8.675, 4.09], [9.7, 10.548, 7.794], [6.331, 1.614, 9.365], [1.136, 6.268, 8.534], [9.232, 3.726, 6.22], [10.015, 7.85, 1.54], [1.69, 3.195, 10.3], [5.629, 4.694, 6.924], [2.444, 10.423, 5.835], [3.232, 4.87, 3.306], [1.011, 9.786, 1.642], [9.483, 10.166, 2.56], [10.722, 9.828, 5.586], [8.877, 8.284, 6.76], [7.571, 6.362, 5.613], [3.222, 2.71, 5.392], [8.059, 3.46, 8.706], [9.663, 1.604, 4.038], [8.846, 5.795, 7.789], [2.348, 7.614, 2.02], [7.793, 6.718, 2.873], [4.687, 0.946, 7.486], [3.735, 8.268, 10.81], [8.916, 1.246, 9.801], [4.52, 6.326, 1.534], [9.937, 9.863, 10.616], [3.623, 6.719, 7.763], [5.797, 5.488, 9.814], [7.486, 2.8, 0.528], [2.431, 5.891, 10.78], [9.611, 4.878, 2.906], [3.31, 10.138, 2.82], [8.082, 6.164, 0.019], [6.469, 8.339, 4.442], [10.538, 5.333, 0.399], [3.781, 1.436, 9.936], [5.463, 10.57, 4.281], [6.279, 9.609, 6.786], [5.405, 9.9, 1.425], [6.321, 7.966, 0.023], [5.006, 1.454, 2.4], [7.775, 9.757, 9.133]], "Si": [[7.992, 6.952, 7.076], [2.697, 2.471, 9.25], [2.064, 6.686, 7.296], [6.49, 9.164, 8.351], [4.705, 5.287, 2.744], [2.096, 9.087, 2.624], [8.743, 0.315, 3.63], [1.384, 9.236, 5.573], [5.002, 0.755, 9.088], [6.872, 6.806, 4.212], [5.142, 9.07, 0.053], [3.219, 6.977, 0.828], [4.833, 10.708, 2.743], [9.199, 4.209, 7.802], [6.834, 6.724, 9.959], [6.58, 9.766, 5.172], [9.326, 9.798, 6.368], [10.28, 9.463, 1.344], [9.149, 10.545, 9.342], [7.71, 2.321, 9.8]], "Ta": [[6.648, 2.514, 2.229], [2.283, 4.233, 4.801], [4.695, 5.217, 8.281], [9.157, 6.185, 1.606], [9.552, 3.482, 4.337], [3.077, 1.211, 6.566], [0.928, 4.923, 9.924]]}}, "run_times": ["a learned potential's quench at 7 K/ps in LAMMPS, 4 melts to a run, 4 runs (397 to 401 atoms): 2,988 to 3,151 s each on 4 vCPUs (Intel Xeon).", "a learned potential's quench of 6 small cells in LAMMPS (80 atoms): 145 s on 4 vCPUs (AMD EPYC).", "r²SCAN relaxation, 6 runs (80 to 83 atoms): 34 to 46 s each on 16 vCPUs (AMD EPYC).", "r²SCAN single point, 6 runs (80 to 83 atoms): 5 to 12 s each on 16 vCPUs (AMD EPYC, Intel Xeon).", "HSE06 single point, 6 runs (80 to 83 atoms): 14 to 42 s each on 16 vCPUs (AMD EPYC, Intel Xeon)."]}